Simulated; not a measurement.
{"property": "binding of a point defect to a dislocation", "host": "Mo", "host_structure": "bcc", "dislocation": "⟨100⟩ edge dislocation", "burgers_vector": "⟨100⟩, 3.13 Å long", "line": "⟨011⟩", "glide_plane": "{011}", "defect": "S in place of Mo", "series": ["Substitutes for Mo, and its vacancy, at the ⟨100⟩ edge dislocation in Mo, by defect", "S in place of Mo at the dislocations of Mo, by dislocation", "Substitutional S at the ⟨100⟩ edge dislocation in bcc elements, by host"], "definition": "The defect's energy in the perfect crystal less that at its best place found at the core, each over the same cell without it, so that a positive value means attraction. The defect is defined by the atoms added and removed, and may take any shape.", "cell": "A periodic cell of 588 atoms, 8.9 Å long along the line, has two straight dislocations of opposite sign. Each lies 20 Å from the nearest other, and the cell was strained to cancel its mean normal stresses across the line, which leaves shear stresses of up to 0.5 GPa. One dislocation takes the defect.", "method": "Plane-wave PAW DFT in our DFT code, at 0 K, with no vibrations or spin–orbit coupling. Every run has a cutoff of 330 eV (the middle of its fade, and below the program's default for many elements) and Gaussian smearing of 0.25 eV. PBEsol relaxed the structures, at its own lattice. The values in r²SCAN and RPBE are single points on those, scaled to each one's own volume. Each supercell's energy follows our DFT code's search for lower electronic states, magnetic ones included. The reference is a perfect supercell of 252 atoms with the same length along the line. Forces are under 0.02 eV/Å, with the atoms over 11 Å across the line from the defect held, on a 1×1×2 k-mesh that is shifted by a quarter step. Half-shifted meshes of 2×2×7 and 3×3×7 in the two cells, run from the same moments with no new search, change PBEsol's binding by +0.04 eV, which is added to each method's value. They also decide between places within 0.08 eV.", "search": "At the core the learned potential PET-MAD made 47 relaxations, from unlike sites and from random leaps. DFT relaxed 4 structures: the lowest of those and some sites picked for their strain or bonding. The perfect crystal was searched likewise, with 3 in DFT.", "known_errors": "This kind of calculation narrowly missed its check against measurements. r²SCAN gave 9 of 13 bindings within a factor of 1.5 (median error 18%), while H in Al, N in Fe, O in Ta and Ag in Al were 36 to 70% too weak. Differences between like cases had 13 of 16 signs right, but a median error of 53%, where 50% was allowed. That covers only the hosts Al, Fe, Ni, Cu, Ag, Ta and W. In a test with embedded-atom potentials, this cell bound a vacancy 3% more strongly in W and 0% more strongly in Fe than a cell over twice as wide. In 5 DFT repeats, a line at least half as long again changed the binding by 0.015 eV (3%) on average. In 11 random cases, a search twice as wide and from another seed changed none by over 0.03 eV (3%). On nine bindings in Al, Cu, Mo and W, eight of them in smaller cells, r²SCAN in VASP differed by 0.012 eV (2%) on average, and by at most 0.035 eV (9%). On 27 in Al, Nb and Ta it differed by 0.029 eV (4%) on average, and most for Fe, whose moments differed too: by 0.12 eV (14%) in Ta, and by 0.23 eV in Nb, where our DFT code found no binding. In 58 tests of r²SCAN, PBEsol and RPBE on small cells, these settings gave forces within 0.5% of those at 600 eV with the default cores.", "binding_energy_eV": {"PBEsol": 2.83, "r²SCAN": 3.04, "RPBE": 2.69}, "agreement": "All find attraction. They span 0.35 eV, or 12% of their mean size.", "by_place": {"about": "PBEsol's binding at each unlike place that it relaxed, on the relaxations' mesh, plus the finer meshes' change of the best place's binding. So the other rows can be 0.1 eV off.", "columns": ["x from the core's middle (Å)", "y", "the clean site's volume (% over the crystal's)", "nearest atoms", "binding (eV)"], "rows": [[0.8, -1.4, -6.2, "9 Mo at 2.39–2.78 Å", 2.83], [-0.7, -1.4, 1.6, "9 Mo at 2.43–2.81 Å", 2.52], [0.8, 2.2, 23.7, "5 Mo at 2.30–2.41 Å", 2.41], [4.0, -14.5, -0.3, "11 Mo at 2.56–3.12 Å", 0.02, "between the dislocations"]]}, "structures_in_PBEsol": {"about": "Of the main states. Atoms are given in Å from the guest, with z along the line, and at the core y normal to {011}. The crystal's nearest neighbours are 2.71 Å apart. A Löwdin charge depends on its basis, and suits only a comparison of the two places.", "clean_core": {"atoms_unlike_the_crystal's_by_common_neighbour_analysis_in_4.43_ang_of_line": {"other": 12}}, "at_the_core": {"ang_from_the_core's_middle": 1.6, "side": "the extra half-plane's (compressed)", "clean_site's_Voronoi_volume_percent_over_the_crystal's": -6.2, "nearest_atoms": "9 Mo at 2.39–2.78 Å", "ang_off_its_site": 0.04, "host_atoms_that_moved_over_0.3_bonds": 0, "Lowdin_charge_e": 0.08, "moment_added_to_the_cell_muB": 0.0, "atoms": ["S 0.00 0.00 0.00", "Mo 0.56 2.32 0.00", "Mo -1.43 -1.99 0.00", "Mo 1.46 -2.00 0.00", "Mo -1.30 0.27 2.14", "Mo -1.30 0.27 -2.14", "Mo 1.34 0.16 -2.17", "Mo 1.34 0.16 2.18", "Mo -2.68 0.48 0.00", "Mo 2.76 0.34 0.00", "Mo 0.02 -2.15 -2.27", "Mo 0.02 -2.15 2.27"]}, "in_the_perfect_crystal": {"nearest_atoms": "13 Mo at 2.58–3.20 Å", "ang_off_its_site": 0.11, "host_atoms_that_moved_over_0.3_bonds": 0, "Lowdin_charge_e": -0.06, "moment_added_to_the_cell_muB": 0.0, "atoms": ["S 0.00 0.00 0.00", "Mo -1.51 2.09 0.04", "Mo 1.57 2.08 0.04", "Mo -1.50 -0.09 -2.14", "Mo 1.58 -0.10 -2.14", "Mo -1.51 -0.09 2.22", "Mo -1.51 -2.28 0.04", "Mo 1.58 -0.09 2.23", "Mo 1.60 -2.30 0.04", "Mo 0.04 2.15 -2.21", "Mo 0.04 2.14 2.29", "Mo -3.13 -0.10 0.04", "Mo 0.04 -2.34 -2.19", "Mo 3.20 -0.11 0.05", "Mo 0.05 -2.33 2.27"]}}, "run_times": ["PBEsol relaxation of the host alone in the dipole's cell, with a search for lower electronic states, in our DFT code (588 atoms): 166 s on one H200.", "a search of a defect's sites and shapes, with the learned potential PET-MAD, 2 runs (252 to 588 atoms): 115 to 229 s each on 16 vCPUs (AMD EPYC).", "PBEsol relaxation of the defect in the dipole's cell, with a search for lower electronic states, in our DFT code, 4 runs (588 atoms): 165 to 203 s each on one H100.", "PBEsol single point of the host alone in the dipole's cell, on a finer mesh, in our DFT code (588 atoms): 70 s on one H200.", "PBEsol single point of the defect in the dipole's cell, on a finer mesh, in our DFT code (588 atoms): 76 s on one H100.", "r²SCAN single point of the defect in the dipole's cell, with a search for lower electronic states, in our DFT code (588 atoms): 254 s on one H100.", "r²SCAN single point of the host alone in the dipole's cell, with a search for lower electronic states, in our DFT code (588 atoms): 254 s on one H200.", "RPBE single point of the defect in the dipole's cell, with a search for lower electronic states, in our DFT code (588 atoms): 139 s on one H100.", "RPBE single point of the host alone in the dipole's cell, with a search for lower electronic states, in our DFT code (588 atoms): 136 s on one H200.", "PBEsol relaxation of the host alone in the perfect supercell, with a search for lower electronic states, in our DFT code (252 atoms): 1,207 s on 16 vCPUs (AMD EPYC).", "PBEsol relaxation of the defect in the perfect supercell, with a search for lower electronic states, in our DFT code, 3 runs (252 atoms): 37 to 43 s each on one H100.", "PBEsol single point of the host alone in the perfect supercell, on a finer mesh, in our DFT code (252 atoms): 23 s on one H200.", "PBEsol single point of the defect in the perfect supercell, on a finer mesh, in our DFT code (252 atoms): 27 s on one H100.", "r²SCAN single point of the defect in the perfect supercell, with a search for lower electronic states, in our DFT code (252 atoms): 54 s on one H100.", "r²SCAN single point of the host alone in the perfect supercell, with a search for lower electronic states, in our DFT code (252 atoms): 2,073 s on 16 vCPUs (AMD EPYC).", "RPBE single point of the defect in the perfect supercell, with a search for lower electronic states, in our DFT code (252 atoms): 32 s on one H100.", "RPBE single point of the host alone in the perfect supercell, with a search for lower electronic states, in our DFT code (252 atoms): 1,298 s on 16 vCPUs (AMD EPYC)."]}